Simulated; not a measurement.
{"property": "nucleation of a metal on a surface: a small cluster, flat against heaped", "metal": "Pd", "atoms": 2, "substrate": "monolayer 1T-SnS₂", "series": ["Pd clusters on monolayer 1T-SnS₂, by the number of atoms", "Clusters of 2 atoms on monolayer 1T-SnS₂, by the metal", "Clusters of 2 Pd atoms, by the substrate"], "slab": "It's one free-standing layer. Its cell has 48 atoms.", "method": "Plane-wave PAW DFT, with a dipole correction, a 2×2 k-mesh and 0.03 eV of Gaussian smearing, from which the energies are extrapolated to none. r²SCAN+rVV10 (cutoff 450 eV) chose the structures. PBEsol (420 eV) and rev-vdW-DF2 (420 eV) relaxed those again wherever they give a value, with no wider search. Each of these has its own lattice constant. HSE06+D3(BJ) (420 eV) gives single points on r²SCAN+rVV10's structures. In the DFT code each final energy had a search for lower electronic states with collinear spins, which doesn't try every magnetic order. There is no spin–orbit, zero-point or thermal term, and no vibrations were calculated. The free atom is in each method's lowest state, which needn't be the real atom's.", "search": "The learned potentials PET-MAD-S v1.6.0 and PET-OMat-S v1.0.0 (with D3) and a third one relaxed 350 random, grown and altered starts, and any that split or came within 4.3 Å of its periodic image was dropped. r²SCAN+rVV10 at 450 eV on a 1×1 k-mesh shifted off Γ began to relax 12 of their low structures, and went on with 4, of which 2 had the full settings. A potential also chose some of the relaxations' steps, but every structure here ends on DFT's own forces (at most 0.06 eV/Å, or 0.08 in the other relaxed methods).", "definitions": "A cluster is heaped if an atom sits on top of others, or stands over 1.2 Å above one and clearly further from the slab, so an upright one counts. Any other is called flat, and can be tilted, puckered or even three-dimensional. Either may be a saddle. One under which a bond of the slab has parted counts apart, as reacted. Reactions, alloying and defects weren't searched for. But for their difference, the energies are of the lower of flat and heaped, and a positive binding is a gain.", "known_errors": "This method missed our own marks against measurements. In r²SCAN+rVV10, dimers' binding on metals had a median error of 47% (0.09 eV; always guessing the measured median gives 34%), too strong in 6 of 14, with the right sign in 10 of 11 changes over 0.1 eV. Lone atoms' binding, nearly all on metals, had a median error of 26% (0.53 eV; always guessing the measured median gives 15%), too strong in 21 of 26, with the right sign in 48 of 62 changes over 0.1 eV. Whether the flat cluster of six is the lower gave the observed wetting in 50 of 59 pairs, and wrongly said 'wets' in 9 and 'does not wet' in 0, while guessing that metals alone are wetted gets 50. No nitride, silica or passivated face was among these. A search of twice the effort from another seed, on 25 random pairs of this sort, ended over 0.1 eV lower for 8 of 129 structures and as much higher for 1 (by at most 1.2 eV, or 11% of that one's binding against free atoms). It found 6 forms that the first hadn't, and missed 3. With a denser mesh (and a metal one layer thicker) or a wider sheet, the binding per atom of 12 clusters of four against free atoms moved by at most 0.09 eV (2%). Heaped less flat moved by at most 0.11 eV (10% of its mean size), but for one case whose new search missed the lowest heap, by 2.0 eV.", "doubts": ["Bulk Pd is magnetic in r²SCAN+rVV10, which the real metal isn't.", "Some of these results are doubtful; see the notes after them."], "note": "Its flat form's atoms differ in height by 1.1 Å, so that form isn't a level layer.", "energies_eV": {"binding per atom, against lone adatoms": {"r²SCAN+rVV10": -0.31, "PBEsol": -0.32, "rev-vdW-DF2": -0.29, "HSE06+D3(BJ)": -0.37}, "binding of the last atom, against a lone adatom": {"r²SCAN+rVV10": -0.63, "PBEsol": -0.64, "rev-vdW-DF2": -0.57, "HSE06+D3(BJ)": -0.74}, "energy per atom over the bulk metal": {"r²SCAN+rVV10": 1.17, "PBEsol": 0.89, "rev-vdW-DF2": 0.9}, "binding per atom, against free atoms": {"r²SCAN+rVV10": 3.27, "PBEsol": 3.56, "rev-vdW-DF2": 3.13, "HSE06+D3(BJ)": 2.74}}, "agreement_on_the_sign": {"binding per atom, against lone adatoms": "all 4 methods agree"}, "forms_not_found": {"heaped": "The potentials' search gave no heaped structure, so DFT tried none."}, "reacted_over_the_lowest_intact_in_r²SCAN+rVV10_eV": -0.49, "structures_in_r²SCAN+rVV10": {"surface_cell_ang": [[14.62, 0.0], [7.31, 12.66]], "flat": {"shape": "a line", "raised_atoms": 0, "distances_between_neighbours_ang": [2.64], "each_atom's_nearest_in_the_slab_ang": ["S 2.33, S 2.52, S 2.54", "S 2.27, S 2.38, S 2.38, Sn 2.48"], "heights_over_the_clean_slab's_highest_atom_but_H_ang": [1.34, 0.21], "largest_move_of_a_slab_atom_but_H_ang": 0.8, "bader_charge_e": 0.27, "atoms'_Hirshfeld_moments_muB": [0.0, 0.0], "moment_of_the_cell_muB": 0.0, "highest_filled_and_lowest_empty_level_on_the_mesh_from_the_vacuum_eV": [-5.65, -5.02], "binding_within_the_cluster_lifted_off_and_frozen_eV": 1.43, "binding_of_that_frozen_cluster_to_the_slab_eV": 5.12, "distance_to_its_periodic_image_ang": 12.7, "atoms_from_its_middle_ang": ["Pd 1.03 -0.59 0.57", "Pd -1.03 0.59 -0.57"], "nearest_slab_atoms_ang": ["S -3.00 1.72 -0.73", "S 2.65 -1.54 -0.81", "S -0.85 -1.77 -0.66", "S 1.12 1.61 -0.65", "Sn -0.98 0.55 -3.04"]}, "reacted": {"shape": "a line", "distances_between_neighbours_ang": [2.77], "each_atom's_nearest_in_the_slab_ang": ["S 2.32, S 2.35, S 2.40, Sn 2.47", "S 2.26, S 2.26, Sn 2.46"], "heights_over_the_clean_slab's_highest_atom_but_H_ang": [0.36, 0.51], "slab_bonds_parted": {"S–Sn": 1}, "largest_move_of_a_slab_atom_but_H_ang": 0.9, "bader_charge_e": 0.14, "atoms'_Hirshfeld_moments_muB": [0.0, 0.0], "moment_of_the_cell_muB": 0.0, "highest_filled_and_lowest_empty_level_on_the_mesh_from_the_vacuum_eV": [-5.49, -5.11], "distance_to_its_periodic_image_ang": 11.9, "atoms_from_its_middle_ang": ["Pd -0.49 -1.29 -0.08", "Pd 0.49 1.29 0.08"], "nearest_slab_atoms_ang": ["S 1.77 -0.55 0.27", "S -0.87 3.07 -0.26", "S -2.48 -0.15 -0.44", "S -0.52 -3.63 -0.34", "Sn 1.47 1.95 -2.08", "Sn -0.56 -1.23 -2.54", "S 3.27 3.01 -0.48"]}}, "states_in_HSE06+D3(BJ)": {"flat": {"moment_of_the_cell_muB": 0.0, "highest_filled_and_lowest_empty_level_on_the_mesh_from_the_vacuum_eV": [-5.95, -4.84]}, "clean slab": {"band_edges_from_the_vacuum_on_a_3x3_mesh_through_Gamma_eV": [-7.41, -4.94]}}, "lone_adatom": {"binding_against_the_free_atom_eV": {"r²SCAN+rVV10": 3.59, "PBEsol": 3.88, "rev-vdW-DF2": 3.41, "HSE06+D3(BJ)": 3.11}, "in_r²SCAN+rVV10": {"each_atom's_nearest_in_the_slab_ang": ["S 2.33, S 2.33, S 2.33, Sn 2.45"], "heights_over_the_clean_slab's_highest_atom_but_H_ang": [0.22], "largest_move_of_a_slab_atom_but_H_ang": 0.77, "bader_charge_e": 0.08, "atoms'_Hirshfeld_moments_muB": [0.0], "moment_of_the_cell_muB": 0.0, "highest_filled_and_lowest_empty_level_on_the_mesh_from_the_vacuum_eV": [-6.09, -5.14]}}, "free_atom's_unpaired_electrons": {"r²SCAN+rVV10": 0.0, "PBEsol": 0.0, "rev-vdW-DF2": 0.0, "HSE06+D3(BJ)": 0.0}, "bulk_metal_cohesive_energy_eV": {"r²SCAN+rVV10": 4.44, "PBEsol": 4.44, "rev-vdW-DF2": 4.02}, "clean_slab_in_r²SCAN+rVV10": {"band_edges_from_the_vacuum_on_a_3x3_mesh_through_Gamma_eV": [-7.12, -5.16]}, "notes_on_the_results": {"doubts": ["With 2 Pd a reacted structure lies lower in r²SCAN+rVV10, so the intact ones that the energies use are only metastable."]}, "run_times": ["relaxations with a learned potential, and not DFT, 5 runs (49 to 50 atoms): 1 to 13 s each on one shared H100.", "search for a cluster's structures on the learned potential PET-MAD-S v1.6.0, 2 runs (49 to 50 atoms): 103 to 229 s each on 8 vCPUs (AMD EPYC).", "search for a cluster's structures on the learned potential PET-OMat-S v1.0.0, 2 runs (49 to 50 atoms): 77 to 404 s each on 8 vCPUs (AMD EPYC, Intel Xeon).", "r²SCAN+rVV10 points of a first look at a cluster, in the DFT code, 9 runs (49 to 50 atoms): 10 to 14 s each on one H100.", "r²SCAN+rVV10 points of a first look at a cluster (first steps chosen on PET-MAD-S v1.6.0, corrected to them), in the DFT code, 5 runs (49 to 50 atoms): 19 to 21 s each on one H100.", "r²SCAN+rVV10 points of a first look at a cluster (first steps chosen on PET-OMat-S v1.0.0, corrected to them), in the DFT code, 5 runs (49 to 50 atoms): 18 to 30 s each on one H100.", "r²SCAN+rVV10 points that relax a cluster (first steps chosen on PET-MAD-S v1.6.0, corrected to them), in the DFT code, 3 runs (49 to 50 atoms): 14 to 17 s each on one H100.", "r²SCAN+rVV10 points that relax a cluster, in the DFT code, 2 runs (50 atoms): 11 to 19 s each on one H100.", "r²SCAN+rVV10 points that relax a cluster, with the search for lower states (first steps chosen on PET-MAD-S v1.6.0, corrected to them), in the DFT code, 2 runs (49 to 50 atoms): 25 to 30 s each on one H100.", "r²SCAN+rVV10 points that relax a cluster, with the search for lower states, in the DFT code (50 atoms): 19 s on one H100.", "PBEsol points that relax a cluster, with the search for lower states (first steps chosen on PET-MAD-S v1.6.0, corrected to them), in the DFT code, 2 runs (49 to 50 atoms): 19 to 22 s each on one H100.", "rev-vdW-DF2 points that relax a cluster, with the search for lower states (first steps chosen on PET-MAD-S v1.6.0, corrected to them), in the DFT code, 2 runs (49 to 50 atoms): 22 to 23 s each on one H100.", "HSE06+D3(BJ) single point of a cluster on its slab, with the search for lower states, in the DFT code, 2 runs (49 to 50 atoms): 28 to 30 s each on one H100.", "r²SCAN+rVV10 single points of a cluster lifted off its slab, with the search for lower states, in the DFT code (2 atoms): 9 s on one H100.", "r²SCAN+rVV10 scan of a sheet's lattice constant in the DFT code (3 atoms): 14 s on 8 vCPUs (AMD EPYC).", "r²SCAN+rVV10 relaxation of a clean slab (48 atoms): 75 s on 16 vCPUs (AMD EPYC).", "test of whether clusters break a slab's bonds, on the learned potential PET-MAD-S v1.6.0 (52 atoms): 86 s on 4 vCPUs (AMD EPYC).", "test of whether clusters break a slab's bonds, on the learned potential PET-OMat-S v1.0.0 (52 atoms): 74 s on 4 vCPUs (AMD EPYC).", "drawing of a cluster's random starts, 14 runs (49 to 54 atoms): 2 to 4 s each on 4 vCPUs (AMD EPYC, Intel Xeon).", "r²SCAN+rVV10 points that relax a cluster (first steps chosen on PET-OMat-S v1.0.0, corrected to them), in the DFT code (49 atoms): 23 s on one H100.", "PBEsol scan of a sheet's lattice constant in the DFT code (3 atoms): 15 s on 8 vCPUs (AMD EPYC).", "PBEsol relaxation of a clean slab, 2 runs (48 atoms): 13 to 287 s each on 16 vCPUs (AMD EPYC, Intel Xeon).", "rev-vdW-DF2 scan of a sheet's lattice constant in the DFT code (3 atoms): 21 s on 8 vCPUs (AMD EPYC).", "rev-vdW-DF2 relaxation of a clean slab, 2 runs (48 atoms): 18 to 114 s each on 16 vCPUs (AMD EPYC, Intel Xeon 6975P-C).", "r²SCAN+rVV10 single point of a clean slab, with the search for lower states, in the DFT code (48 atoms): 62 s on 16 vCPUs (AMD EPYC).", "r²SCAN+rVV10 states of a free atom in the DFT code (1 atoms): 108 s on 8 vCPUs (AMD EPYC).", "r²SCAN+rVV10 relaxation of a bulk metal in the DFT code (1 atoms): 9 s on 8 vCPUs (AMD EPYC).", "r²SCAN+rVV10 single point of a clean slab, for its band edges, in the DFT code (48 atoms): 9 s on one H200.", "PBEsol single point of a clean slab, with the search for lower states, in the DFT code (48 atoms): 36 s on 16 vCPUs (AMD EPYC).", "PBEsol states of a free atom in the DFT code (1 atoms): 14 s on 8 vCPUs (AMD EPYC).", "PBEsol relaxation of a bulk metal in the DFT code (1 atoms): 7 s on 8 vCPUs (AMD EPYC).", "rev-vdW-DF2 single point of a clean slab, with the search for lower states, in the DFT code (48 atoms): 49 s on 16 vCPUs (AMD EPYC).", "rev-vdW-DF2 states of a free atom in the DFT code (1 atoms): 28 s on 8 vCPUs (AMD EPYC).", "rev-vdW-DF2 relaxation of a bulk metal in the DFT code (1 atoms): 9 s on 8 vCPUs (AMD EPYC).", "HSE06+D3(BJ) single point of a clean slab, with the search for lower states, in the DFT code (48 atoms): 22 s on one H200.", "HSE06+D3(BJ) states of a free atom in the DFT code (1 atoms): 29 s on 8 vCPUs (AMD EPYC).", "HSE06+D3(BJ) single point of a clean slab, for its band edges, in the DFT code (48 atoms): 7 s on one H200."]}